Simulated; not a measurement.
{"formula": "Sr3AtO7", "space_group": "Cm", "property": "Bader charges", "method": {"name": "r²SCAN, with Bader's analysis of the density", "program": "our DFT code", "known_error": "In our tests on over 100 crystals, our DFT code's and VASP's mean charges of an element differed by 0.01 e in the median, and by about 0.3 e at most, in perchlorates, where our DFT code's match a calculation with all the electrons."}, "notes": ["Sites are numbered by element in the order of the structure's list, and are given only where an element's atoms differ by 0.05 e or more.", "A Bader charge is not an oxidation state: in a salt it's usually smaller, and in an alloy it also counts how the atoms share the space.", "Our own script averages the atoms' charges, and gives any maximum of the density on a bond between two like atoms of a non-metal or metalloid to those atoms.", "The values leave out spin–orbit coupling.", "The remaining notes are on the crystal's structure and ground state.", "Nearly all the compounds of At from which the hull is built are copies of like elements' compounds, so a missing competing phase is likelier than usual.", "Spin–orbit coupling, left out unless a result names it, is strong in At. In our r²SCAN tests it raised four astatides' formation energies by 0.2 eV per At atom, lowered KAtF₄'s by as much, and narrowed the astatides' gaps by up to 0.9 eV.", "Where the moments lie on non-metals, the gap in r²SCAN can be far narrower than a hybrid functional's.", "r²SCAN can choose the wrong magnetic order, or give one to a crystal that really has none."], "caution": "The crystal's structure or ground state is in some doubt; see the notes after the results.", "structure": {"cell": {"a": 8.293, "b": 8.046, "c": 6.388, "beta": 122.75}, "sites": [["Sr", "2a", 0, 0, 0], ["Sr", "4b", 0.0015, 0.2796, 0.5124], ["At", "2a", 0.4974, 0, 0.0088], ["O", "2a", 0.3427, 0, 0.1664], ["O", "2a", 0.6607, 0, 0.8622], ["O", "2a", 0.9847, 0, 0.6112], ["O", "4b", 0.149, 0.3143, 0.2453], ["O", "4b", 0.3435, 0.179, 0.7646]], "relaxed_in": "r²SCAN", "starting_structure": "a guess, made by putting other elements into another crystal's structure, with its cell estimated from like compounds, by learned potentials and a fit to DFT's volumes"}, "values": {"mean_charges_e": {"Sr": 1.64, "At": 3.29, "O": -1.17}, "charges_of_unlike_sites_e": {"O1": -1.26, "O2": -1.27, "O3": -0.86, "O4": -1.2, "O5": -1.2}, "mean_basin_volumes_Å3": {"Sr": 17.8, "At": 11.5, "O": 16.3}}, "ground_state": {"method": "r²SCAN", "program": "our DFT code", "energy_above_hull_meV_per_atom": 110, "magnetic_order": "ferromagnetic", "kind_of_order_is_decided_in_this_method": false}, "notes_on_the_results": {"notes": ["The remaining notes are on the crystal's structure and ground state.", "The magnetic order is undecided, since the lowest states are too close to rank with confidence.", "The gap depends on the order: in r²SCAN and on the same k-points, another state, with opposed spins and no net moment, has a gap that is 0.08 eV wider."]}, "run_times": {"this_property": ["Our DFT code, r²SCAN single point with Bader charges (11 atoms, 256 k-points, spin-polarised): 37 s on 16 vCPUs (Intel Xeon)."]}}